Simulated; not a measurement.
{"property": "wetting of a surface by a metal: the energies of its first pseudomorphic layers", "metal": "Re", "substrate": "Hf(0001)", "series": ["Whole layers on Hf(0001), by the metal", "Whole layers of Re, by the substrate"], "slab": "The slab was cut from the bulk crystal, and its lowest 2 atoms are held. Its cell has 8 atoms.", "method": "Plane-wave PAW DFT, with a dipole correction, a 15×15 k-mesh and 0.15 eV of Gaussian smearing, from which the energies are extrapolated to none. r²SCAN+rVV10 (cutoff 450 eV) chose the structures. PBEsol (420 eV), rev-vdW-DF2 (420 eV) and RPBE (420 eV) relaxed those again wherever they give a value, with no wider search. Each of these has its own lattice constant, with r²SCAN+rVV10's c/a. In the DFT code each final energy had a search for lower electronic states with collinear spins, which doesn't try every magnetic order. There is no spin–orbit, zero-point or thermal term, and no vibrations were calculated. The free atom is in each method's lowest state, which needn't be the real atom's.", "search": "Each layer has one atom in the face's smallest cell. It was relaxed from each deep hollow of the best stack so far. Each method then relaxed the best again from a shifted start with no symmetry, while the other places may be saddles. The buried layer began as the first, with its atom and the substrate's top one swapped. The face's smallest cell allows nothing with a longer period, such as a slightly denser or looser layer, a dislocation, a ripple, or an alloy or antiferromagnetic order within a layer, any of which could lie lower. The clean face is unreconstructed too, which favours wetting where the real one reconstructs.", "definitions": "A layer's energy is the best stack's with it less the best without it, for each atom, over the unstrained bulk metal. If the first is negative, a whole layer is lower than large islands on this bare surface, so the metal wets it in equilibrium. If it's positive, this pseudomorphic layer alone doesn't wet.", "known_errors": "This method missed our own mark against measurements. In r²SCAN+rVV10 the first layer's sign gave the observed growth in 29 of 35 pairs, and wrongly said 'wets' in 1 and 'does not wet' in 5, while guessing that metals alone are wetted gets 29. Most of the latter misses are cobalt's. Real growth needn't be in equilibrium, and no nitride or carbide was among those pairs. On twelve of their own faces, metals' layers, which should be zero, were within 0.04 eV of it (about 1% of their cohesive energies). The smallest cell can hold a layer that isn't stable. Growing a stack layer by layer can miss a lower one. ", "doubts": ["Some of these results are doubtful; see the notes after them."], "layers'_energies_over_the_bulk_metal_eV": {"layer 1": {"r²SCAN+rVV10": 1.27, "PBEsol": 1.29, "rev-vdW-DF2": 1.19, "RPBE": 1.14}, "layer 2": {"r²SCAN+rVV10": 0.71, "PBEsol": 0.64, "rev-vdW-DF2": 0.64, "RPBE": 0.67}, "layer 3": {"r²SCAN+rVV10": 0.78, "PBEsol": 0.74, "rev-vdW-DF2": 0.69, "RPBE": 0.74}}, "agreement_on_the_sign": {"layer 1": "all 4 methods agree", "layer 2": "all 4 methods agree", "layer 3": "all 4 methods agree"}, "first_layer's_change_of_the_surface_energy_J_per_m2": {"r²SCAN+rVV10": 2.32, "PBEsol": 2.39, "rev-vdW-DF2": 2.17, "RPBE": 2.01}, "first_layer's_binding_against_free_atoms_eV": {"r²SCAN+rVV10": 6.69, "PBEsol": 7.5, "rev-vdW-DF2": 6.9, "RPBE": 5.91}, "first_layer_buried_under_the_substrate's_top_layer_over_lying_on_it_eV": {"r²SCAN+rVV10": -1.03, "PBEsol": -0.92, "rev-vdW-DF2": -0.88, "RPBE": -0.83}, "free_atom's_unpaired_electrons": {"r²SCAN+rVV10": 5.0, "PBEsol": 5.0, "rev-vdW-DF2": 5.0, "RPBE": 5.0}, "bulk_metal_cohesive_energy_eV": {"r²SCAN+rVV10": 7.96, "PBEsol": 8.79, "rev-vdW-DF2": 8.08, "RPBE": 7.04}, "in_r²SCAN+rVV10": {"surface_cell_ang": [[3.186, 0.0], [1.593, 2.759]], "bulk_metal": "hcp, with a = 2.752 Å and c = 4.453 Å", "principal_strains_of_the_layers_percent": {"against its own hcp (0001)": [15.8, 15.8]}, "clean_slab": {"work_function_eV": 4.35}, "with 1 layer": {"neighbours_beneath_from_the_first_layer_up": ["3 Hf at 2.60 Å"], "top_layer's_other_places_over_this_one_eV": {"3 Hf at 2.59 Å, and straight above Hf at a depth of 4.60 Å": 0.03}, "Hirshfeld_moments_from_the_first_layer_up_muB": [0.0], "top_layer's_d_band_centre_within_-10_to_8_eV_of_the_Fermi_level_eV": 0.07, "work_function_eV": 4.44, "atoms_ang": ["Hf 0.000 0.000 2.000", "Hf 3.186 1.840 4.513", "Hf 0.000 0.000 7.073", "Hf 3.186 1.840 9.574", "Hf 0.000 0.000 12.079", "Hf 3.186 1.840 14.626", "Hf 0.000 0.000 17.070", "Hf 3.186 1.840 19.827", "Re 6.372 3.679 21.665"]}, "with 2 layers": {"neighbours_beneath_from_the_first_layer_up": ["3 Hf at 2.94 Å", "3 Re at 2.49 Å, and straight above Hf at a depth of 6.49 Å"], "top_layer's_other_places_over_this_one_eV": {"3 Re at 2.46 Å, and straight above Hf at a depth of 3.94 Å": 0.04}, "Hirshfeld_moments_from_the_first_layer_up_muB": [0.0, 0.0], "top_layer's_d_band_centre_within_-10_to_8_eV_of_the_Fermi_level_eV": -1.02, "work_function_eV": 4.57, "atoms_ang": ["Hf 0.000 0.000 2.000", "Hf 3.186 1.840 4.513", "Hf 0.000 0.000 7.075", "Hf 3.186 1.840 9.571", "Hf 0.000 0.000 12.095", "Hf 3.186 1.840 14.593", "Hf 0.000 0.000 17.130", "Hf 3.186 1.840 19.651", "Re 6.372 3.679 21.941", "Re 9.558 5.518 23.618"]}, "with 3 layers": {"neighbours_beneath_from_the_first_layer_up": ["3 Hf at 2.79 Å", "3 Re at 2.69 Å, and straight above Hf at a depth of 6.65 Å", "3 Re at 2.50 Å, and straight above Re at a depth of 3.65 Å"], "top_layer's_other_places_over_this_one_eV": {"3 Re at 2.50 Å, and straight above Hf at a depth of 5.77 Å": 0.06}, "Hirshfeld_moments_from_the_first_layer_up_muB": [0.0, 0.0, 0.0], "top_layer's_d_band_centre_within_-10_to_8_eV_of_the_Fermi_level_eV": -0.94, "work_function_eV": 4.77, "atoms_ang": ["Hf 0.000 0.000 2.000", "Hf 3.186 1.840 4.513", "Hf 0.000 0.000 7.075", "Hf 3.185 1.840 9.572", "Hf -0.002 0.001 12.090", "Hf 3.184 1.841 14.602", "Hf -0.004 0.002 17.108", "Hf 3.181 1.842 19.692", "Re 6.366 3.682 21.792", "Re 9.552 5.522 23.757", "Re 11.145 6.442 25.445"]}, "with the buried layer": {"top_atoms_ang": ["Hf 3.186 1.840 14.584", "Hf 0.000 0.000 17.158", "Re 3.186 1.840 19.202", "Hf 6.372 3.679 21.168"]}}, "notes_on_the_results": {"doubts": ["The clean slab is magnetic in r²SCAN+rVV10 and RPBE, which may be an artefact, and the energies there include whatever of that magnetism the metal quenches."]}, "run_times": ["r²SCAN+rVV10 relaxation of a bulk metal in the DFT code, 2 runs (2 atoms): 15 to 16 s each on 8 vCPUs (AMD EPYC).", "r²SCAN+rVV10 relaxation of a clean slab (8 atoms): 300 s on 16 vCPUs (AMD EPYC).", "r²SCAN+rVV10 relaxation of whole layers, with the search for lower states, in the DFT code, 8 runs (9 to 11 atoms): 284 to 1,004 s each on 8 vCPUs (AMD EPYC).", "r²SCAN+rVV10 relaxation of whole layers from a shifted start, with no symmetry, in the DFT code, 4 runs (9 to 11 atoms): 158 to 360 s each on 8 vCPUs (AMD EPYC).", "PBEsol relaxation of a bulk metal in the DFT code, 2 runs (2 atoms): 9 to 10 s each on 8 vCPUs (AMD EPYC).", "PBEsol relaxation of a clean slab (8 atoms): 28 s on 16 vCPUs (AMD EPYC).", "PBEsol relaxation of whole layers, with the search for lower states, in the DFT code, 4 runs (9 to 11 atoms): 149 to 384 s each on 8 vCPUs (AMD EPYC).", "PBEsol relaxation of whole layers from a shifted start, with no symmetry, in the DFT code, 4 runs (9 to 11 atoms): 83 to 125 s each on 8 vCPUs (AMD EPYC).", "rev-vdW-DF2 relaxation of a bulk metal in the DFT code, 2 runs (2 atoms): 11 to 12 s each on 8 vCPUs (AMD EPYC).", "rev-vdW-DF2 relaxation of a clean slab (8 atoms): 25 s on 16 vCPUs (AMD EPYC).", "rev-vdW-DF2 relaxation of whole layers, with the search for lower states, in the DFT code, 4 runs (9 to 11 atoms): 169 to 395 s each on 8 vCPUs (AMD EPYC).", "rev-vdW-DF2 relaxation of whole layers from a shifted start, with no symmetry, in the DFT code, 4 runs (9 to 11 atoms): 72 to 115 s each on 8 vCPUs (AMD EPYC).", "RPBE relaxation of a bulk metal in the DFT code, 2 runs (2 atoms): 8 to 22 s each on 8 vCPUs (AMD EPYC).", "RPBE relaxation of a clean slab (8 atoms): 32 s on 16 vCPUs (AMD EPYC).", "RPBE relaxation of whole layers, with the search for lower states, in the DFT code, 4 runs (9 to 11 atoms): 231 to 519 s each on 8 vCPUs (AMD EPYC).", "RPBE relaxation of whole layers from a shifted start, with no symmetry, in the DFT code, 4 runs (9 to 11 atoms): 192 to 402 s each on 8 vCPUs (AMD EPYC).", "r²SCAN+rVV10 single point of a clean slab, with the search for lower states, in the DFT code (8 atoms): 186 s on 16 vCPUs (AMD EPYC).", "r²SCAN+rVV10 states of a free atom in the DFT code (1 atoms): 34 s on 8 vCPUs (AMD EPYC).", "PBEsol single point of a clean slab, with the search for lower states, in the DFT code (8 atoms): 90 s on 16 vCPUs (AMD EPYC).", "PBEsol states of a free atom in the DFT code (1 atoms): 11 s on 8 vCPUs (AMD EPYC).", "rev-vdW-DF2 single point of a clean slab, with the search for lower states, in the DFT code (8 atoms): 69 s on 16 vCPUs (AMD EPYC).", "rev-vdW-DF2 states of a free atom in the DFT code (1 atoms): 17 s on 8 vCPUs (AMD EPYC).", "RPBE single point of a clean slab, with the search for lower states, in the DFT code (8 atoms): 120 s on 16 vCPUs (AMD EPYC).", "RPBE states of a free atom in the DFT code (1 atoms): 10 s on 8 vCPUs (AMD EPYC)."]}